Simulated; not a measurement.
{"formula": "Mg5Al2Sb6", "space_group": "Pbam", "property": "orbital make-up of the electronic states", "method": {"name": "r²SCAN+rVV10, with Löwdin's projections of the states", "program": "our DFT code", "known_error": "In our tests on 61 crystals, our DFT code and VASP agreed within 0.05 eV on a centre and 1 point on a share nine times in ten, but another choice of orbitals often changes a share by 10 to 60% of itself, and typically moves a centre by 0.1 eV, or by 0.3 for an early metal's d and 0.7 for a metal's p."}, "notes": ["Our DFT code projects the states on free atoms' orbitals, made orthogonal by Löwdin's method, and our own script averages over energy, so counts and shares are approximate.", "A shell's centre is the mean energy of the middle 80% of its filled states, over all its element's atoms, and its marks are the means around their 10% and 90% points. Its count includes its share of the bonds, so a formally empty shell has one too.", "Energies are from the Fermi level, and states are counted down to −17 eV. A shell may have gaps between its marks, so its centre is a mean and needn't be a level. Weight in a distant band can pull a mark far out, and the centre too.", "Densities of states are of both spins, and are converged to about 5%, except beside narrow peaks and in dips. Those at the Fermi level are averaged over about 0.1 eV, so beside a steep edge they take in its tail.", "The rest of the states lies in shells that aren't named, such as most elements' outer s, or in no orbital, as between the atoms. Most metals' empty p shells aren't projected on, so their neighbours' counts and shares take in part of that weight.", "These states are calculated without spin–orbit coupling, which would split Sb 5p."], "values": {"filled_shells": {"Al 3p": {"electrons_per_atom": 2.0, "centre_eV": null, "lower_mark_eV": null, "upper_mark_eV": -1.7}, "Sb 5s": {"electrons_per_atom": 1.7, "centre_eV": -9.56, "lower_mark_eV": -11.0, "upper_mark_eV": -5.2}, "Sb 5p": {"electrons_per_atom": 4.3, "centre_eV": -2.86, "lower_mark_eV": -5.3, "upper_mark_eV": -1.0}}, "states_at_the_fermi_level_per_eV_per_atom": 0.08, "mean_states_per_eV_per_atom_in_ranges_from_the_fermi_level": {"−1.5 to 0 eV": 0.33, "−0.3 to 0 eV": 0.081, "0 to 0.3 eV": 0.084, "0 to 1.5 eV": 0.27}, "shares_at_the_fermi_level_percent": {"Sb 5p": 59, "Al 3p": 4, "Sb 5s": 2, "the rest": 36}, "states_at_the_fermi_level_per_eV_per_atom_of_its_element": {"Al 3p": 0.019, "Sb 5s": 0.003, "Sb 5p": 0.1}}, "structure": {"cell": {"a": 11.559, "b": 13.298, "c": 4.333}, "sites": [["Mg", "2a", 0, 0, 0], ["Mg", "4g", 0.1171, 0.2475, 0], ["Mg", "4g", 0.2118, 0.4822, 0], ["Al", "4h", 0.1359, 0.7011, 0.5], ["Sb", "4g", 0.1315, 0.8165, 0], ["Sb", "4h", 0.0619, 0.4072, 0.5], ["Sb", "4h", 0.1644, 0.0971, 0.5]], "relaxed_in": "r²SCAN+rVV10", "starting_structure": "a guess, made by putting other elements into another crystal's structure, and relaxing or resizing it with learned potentials"}, "ground_state": {"method": "r²SCAN+rVV10", "program": "our DFT code", "energy_above_hull_meV_per_atom": 83, "magnetic_order": "none"}, "notes_on_the_results": {"notes": ["Part of Al 3p lies far down, among the s bands, which pull its lower mark down to −10.2 eV, and can pull its centre too, which comes out at −4.96 eV, so neither is given as a value.", "Within 1.5 eV of the Fermi level the density of states, per eV and atom and averaged over about 0.1 eV, is highest (0.60) at −1.10 eV. Within 1.5 eV of the Fermi level it is lowest (0.060) at +0.05 eV."]}, "run_times": {"this_property": ["Our DFT code, r²SCAN+rVV10 single point with density of states (26 atoms, 72 k-points, 450-point k-mesh for the density of states): 2.9 min on 16 vCPUs (Intel Xeon)."]}}